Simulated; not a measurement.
{"property": "energy of a planar fault", "host": "TiC", "host_structure": "rock-salt", "fault": "coherent twin boundary through the cations on (1 1 1)", "series": ["The coherent twin boundary through the cations on (1 1 1) in rock-salt crystals", "Planar faults in rock-salt TiC"], "definition": "The energy is the excess over the perfect crystal, for each unit of the fault's area. The crystal is mirrored across the boundary.", "method": "r²SCAN, with plane waves and PAW, in a periodic cell of 28 atoms with no vacuum, and two boundaries in its 35 Å. The learned potential PET-MAD relaxed 4 shaken starts, and 4 in cells doubled in the plane. r²SCAN relaxed the ideal structure, the potential's lowest and a shake of the best, with the atoms and the cell's third vector free. No atom was added or removed. The plane waves faded out smoothly about a cutoff of 390 eV, with Gaussian smearing of 0.2 eV, and energies are taken to zero width. It was relaxed on 13×13×1 k-points, and its energy is on 26×26×3. The DFT code's search for lower electronic states ran on each final structure, and included magnetic ones. PBEsol, RPBE and LDA repeated it as single points on r²SCAN's structures, at 390, 390 and 390 eV. The structures were scaled by 0.992 for PBEsol, 1.007 for RPBE and 0.985 for LDA, which brings the pure host to that functional's own volume. There is no spin–orbit coupling, and no vibration or temperature. Neighbours are listed out to 2.64 Å, or to 1.22 times the nearest one's distance if that is more.", "known_errors": "Boundaries of this sort haven't been checked against measurements. Cells half as long again moved 14 faults' energies by 1.2 mJ/m² (0.5%) on average, and at most by 9 (2.5%). A search with about three times the starts changed none of 19 boundaries drawn at random. A metal's expansion is an estimate, corrected by the finer mesh's stress and a guessed stiffness, and can differ by 0.05 Å from its relaxed structure's.", "fault_energy_mJ_per_m2": {"r2SCAN": 998, "PBEsol": 893, "RPBE": 870, "LDA": 912}, "agreement": "The methods agree on the sign. They span 128, or 14% of their mean size.", "at_the_fault_r2SCAN": {"energy_for_each_cell_of_the_plane_meV": 505.4, "area_of_that_cell_ang2": 8.11, "on_the_coarser_mesh_mJ_per_m2": 1012, "expansion_along_the_normal_ang": -0.02, "nearest_inequivalent_atoms": [{"element": "Ti", "height_ang": -4.99, "neighbours_ang": "3 C at 2.157, 3 C at 2.168", "bader_charge_e": 1.79}, {"element": "C", "height_ang": -3.75, "neighbours_ang": "3 Ti at 2.157, 3 Ti at 2.167", "bader_charge_e": -1.79}, {"element": "Ti", "height_ang": -2.5, "neighbours_ang": "3 C at 2.151, 3 C at 2.167", "bader_charge_e": 1.78}, {"element": "C", "height_ang": -1.27, "neighbours_ang": "3 Ti at 2.151, 3 Ti at 2.176, 1 C at 2.540", "bader_charge_e": -1.77}, {"element": "Ti", "height_ang": 0.0, "neighbours_ang": "6 C at 2.176", "bader_charge_e": 1.74}]}, "starts_on_the_coarser_mesh_r2SCAN": [{"start": "the ideal structure", "atoms": 28, "energy_mJ_per_m2": 1012, "sideways_move_from_the_ideal_ang": 0.0, "ended": "as the one given"}, {"start": "the potential's lowest", "atoms": 28, "energy_mJ_per_m2": 1012, "sideways_move_from_the_ideal_ang": 0.0}, {"start": "a shake of the best", "atoms": 28, "energy_mJ_per_m2": 1012, "sideways_move_from_the_ideal_ang": 0.0}], "perfect_crystal_r2SCAN": {"space_group": "Fm-3m (225)", "unstrained_cell_to_which_the_indices_refer": {"a_ang": 4.328, "b_ang": 4.328, "c_ang": 4.328, "alpha": 90.0, "beta": 90.0, "gamma": 90.0}, "bulk_modulus_at_fixed_shape_and_sites_GPa": 263, "atoms": [{"element": "C", "neighbours_ang": "6 Ti at 2.164", "bader_charge_e": -1.79}, {"element": "Ti", "neighbours_ang": "6 C at 2.164", "bader_charge_e": 1.79}]}, "structure_r2SCAN": {"space_group": "P6_3/mmc (194)", "cell_ang": [[3.06, 0.0, 0.0], [1.53, 2.65, 0.0], [0.0, 0.0, 34.954]], "atoms_ang": ["C 0.000 0.000 0.025", "Ti 1.530 0.883 1.276", "C 3.060 1.767 2.520", "Ti 0.000 0.000 3.776", "C 1.530 0.883 5.014", "Ti 3.060 1.767 6.268", "C 0.000 0.000 7.494", "Ti 1.530 0.883 8.764", "C 0.000 0.000 10.034", "Ti 3.060 1.767 11.260", "C 1.530 0.883 12.514", "Ti 0.000 0.000 13.751", "C 3.060 1.767 15.008", "Ti 1.530 0.883 16.251", "C 0.000 0.000 17.502", "Ti 3.060 1.767 18.753", "C 1.530 0.883 19.997", "Ti 0.000 0.000 21.253", "C 3.060 1.767 22.491", "Ti 1.530 0.883 23.745", "C 0.000 0.000 24.971", "Ti 3.060 1.767 26.241", "C 0.000 0.000 27.511", "Ti 1.530 0.883 28.737", "C 3.060 1.767 29.991", "Ti 0.000 0.000 31.229", "C 1.530 0.883 32.485", "Ti 3.060 1.767 33.728"]}, "run_times": ["r²SCAN relaxation of the perfect crystal, in the DFT code (2 atoms): 14 s on 8 vCPUs (AMD EPYC).", "a search of a boundary's structures on the learned potential PET-MAD (28 atoms): 33 s on 16 vCPUs (AMD EPYC).", "r²SCAN relaxation of a fault, with single points of it and of the perfect crystal, in the DFT code (28 atoms): 1,257 s on 16 vCPUs (Intel Xeon).", "PBEsol search for the perfect crystal's volume, in the DFT code (2 atoms): 12 s on 8 vCPUs (AMD EPYC 9755).", "PBEsol single points on r²SCAN's structures, in the DFT code (28 atoms): 316 s on 16 vCPUs (AMD EPYC 9755).", "RPBE search for the perfect crystal's volume, in the DFT code (2 atoms): 7 s on 8 vCPUs (AMD EPYC 9755).", "RPBE single points on r²SCAN's structures, in the DFT code (28 atoms): 228 s on 16 vCPUs (Intel Xeon 6975P-C).", "LDA search for the perfect crystal's volume, in the DFT code (2 atoms): 5 s on 8 vCPUs (AMD EPYC 9755).", "LDA single points on r²SCAN's structures, in the DFT code (28 atoms): 273 s on 16 vCPUs (Intel Xeon Platinum 8488C)."]}